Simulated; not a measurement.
{"formula": "LaC2AtO6", "space_group": "C2/c", "property": "Bader charges", "method": {"name": "r²SCAN, with Bader's analysis of the density", "program": "our DFT code", "known_error": "In our tests on over 100 crystals, our DFT code's and VASP's mean charges of an element differed by 0.01 e in the median, and by about 0.3 e at most, in perchlorates, where our DFT code's match a calculation with all the electrons."}, "notes": ["Sites are numbered by element in the order of the structure's list, and are given only where an element's atoms differ by 0.05 e or more.", "A Bader charge is not an oxidation state: in a salt it's usually smaller, and in an alloy it also counts how the atoms share the space.", "Our own script averages the atoms' charges, and gives any maximum of the density on a bond between two like atoms of a non-metal or metalloid to those atoms.", "The values leave out spin–orbit coupling.", "The remaining notes are on the crystal's structure and ground state.", "Nearly all the compounds of At from which the hull is built are copies of like elements' compounds, so a missing competing phase is likelier than usual.", "Spin–orbit coupling, left out unless a result names it, is strong in At. In our r²SCAN tests it raised four astatides' formation energies by 0.2 eV per At atom, lowered KAtF₄'s by as much, and narrowed the astatides' gaps by up to 0.9 eV.", "The gap in r²SCAN is typically 20 to 30% too narrow, by our tests.", "With spin–orbit coupling a gap in r²SCAN is usually too narrow, so it needn't be nearer the real one than the gap without."], "values": {"mean_charges_e": {"La": 2.35, "C": 2.38, "At": 0.64, "O": -1.29}, "charges_of_unlike_sites_e": {"O1": -1.31, "O2": -1.33, "O3": -1.23}, "mean_basin_volumes_Å3": {"La": 18.9, "C": 2.8, "At": 37.5, "O": 15.3}}, "structure": {"cell": {"a": 9.696, "b": 9.48, "c": 7.992, "beta": 122.83}, "sites": [["La", "4e", 0, 0.075, 0.25], ["C", "8f", 0.2533, 0.141, 0.7748], ["At", "4e", 0, 0.603, 0.25], ["O", "8f", 0.1312, 0.0879, 0.6135], ["O", "8f", 0.1542, 0.2655, 0.2211], ["O", "8f", 0.2321, 0.4127, 0.0645]], "relaxed_in": "r²SCAN", "starting_structure": "a guess, made by putting other elements into another crystal's structure, with its cell estimated from like compounds, by learned potentials and a fit to DFT's volumes"}, "ground_state": {"method": "r²SCAN", "program": "our DFT code", "energy_above_hull_meV_per_atom": 43, "magnetic_order": "none"}, "run_times": {"this_property": ["Our DFT code, r²SCAN single point with Bader charges (20 atoms, 128 k-points): 19 s on 16 vCPUs (Intel Xeon)."]}}